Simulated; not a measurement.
{"formula": "FeIrS4", "space_group": "P2_1/c", "property": "magnetic ground state among collinear orders", "method": {"name": "r²SCAN", "program": "dft", "known_error": "On metals of V to Ni other than oxides and halides in our tests, it told rightly whether a magnet has a net moment or is an antiferromagnet in 82 of 96, made strong magnets' net moments 14% too large on average, and gave moments to 13 of 22 that have no magnetic order. Its competing phases and elements may have used any of our builds. Put on one zero, their energies agreed within 0.13 meV per atom in nine of ten, but about one magnetic run in fifty ended in another state."}, "notes": ["The moments are spins alone, and a site's is that within a sphere whose radius is about 0.4 of its atom's shortest bond.", "The values with spin–orbit coupling rest on a further run, with no atom moved and the spins started along c. All the others leave it out.", "The polarisation is averaged over about 0.1 eV.", "Moments that are too large can reverse the polarisation's sign, as they do in iron.", "In our tests r²SCAN made most magnetic metals' net moments too large, a few by over half. A weak moment can be several times too large, and even a large one may not be real.", "Without a U, r²SCAN can turn an insulating sulfide or selenide with moments into a metal, as r²SCAN did GaV₄S₈ in our tests, though most such metals had no gap in HSE06 either."], "caution": "Some of these results are doubtful; see the notes after them.", "values": {"magnetic_order": "ferromagnetic", "kind_of_order_is_decided_in_this_method": false, "net_moment_μB_per_formula_unit": 0.43, "magnetisation_T": 0.058, "site_moments_μB": {"Fe": 0.34}, "spin_polarisation_at_fermi_level_percent": 55, "with_spin_orbit": {"sizes_of_spin_moments_μB": {"Fe": 0.32}, "net_spin_moment_μB_per_formula_unit": 0.38}, "without_it_on_the_same_k_points": {"sizes_of_spin_moments_μB": {"Fe": 0.34}, "net_spin_moment_μB_per_formula_unit": 0.39}, "list_of_orders": [{"order": "parallel spins", "energy_meV_per_magnetic_atom": 0}, {"order": "no moments", "energy_meV_per_magnetic_atom": 7.3}]}, "structure": {"cell": {"a": 5.554, "b": 5.546, "c": 5.556, "beta": 90.54}, "sites": [["Fe", "2a", 0, 0, 0], ["Ir", "2d", 0.5, 0, 0.5], ["S", "4e", 0.1121, 0.1261, 0.626], ["S", "4e", 0.3655, 0.6177, 0.6178]], "relaxed_in": "r²SCAN", "starting_structure": "a guess, made by putting other elements into a structure that a learned potential had relaxed, and scaling its cell"}, "ground_state": {"method": "r²SCAN", "program": "dft", "energy_above_hull_meV_per_atom": 82}, "notes_on_the_results": {"notes": ["By their coarse meshes of k-points, the list's energies can be several meV off.", "The magnetic order is undecided, since the lowest states are too close to rank with confidence. One of them has no moments, and the values are for another. DFT often gives a metal weak moments that the real one lacks, so this one's may not be real.", "This is the lowest state found from 16 collinear starts. The list's distances and energies, per Fe, are from rougher runs with fewer k-points, on the structure relaxed from parallel spins. With the two compared states relaxed and with the full k-points, the best other state lies 3.2 meV per Fe higher."]}}